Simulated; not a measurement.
{"formula": "Rb6Be8O11", "space_group": "P-1", "property": "Bader charges", "method": {"name": "r²SCAN, with Bader's analysis of the density", "program": "our DFT code", "known_error": "In our tests on over 100 crystals, our DFT code's and VASP's mean charges of an element differed by 0.01 e in the median, and by about 0.3 e at most, in perchlorates, where our DFT code's match a calculation with all the electrons."}, "notes": ["A Bader charge is not an oxidation state: in a salt it's usually smaller, and in an alloy it also counts how the atoms share the space.", "Our own script averages the atoms' charges, and gives any maximum of the density on a bond between two like atoms of a non-metal or metalloid to those atoms.", "The remaining notes are on the crystal's structure and ground state.", "The gap in r²SCAN is typically 20 to 30% too narrow, by our tests."], "structure": {"cell": {"a": 6.038, "b": 7.129, "c": 8.925, "alpha": 100.11, "beta": 100.12, "gamma": 95.54}, "sites": [["Rb", "2i", 0.0212, 0.7764, 0.4193], ["Rb", "2i", 0.2383, 0.3729, 0.0242], ["Rb", "2i", 0.2568, 0.8096, 0.8049], ["Be", "2i", 0.1664, 0.968, 0.1439], ["Be", "2i", 0.4244, 0.1126, 0.4323], ["Be", "2i", 0.4875, 0.774, 0.2563], ["Be", "2i", 0.4679, 0.4782, 0.6019], ["O", "1a", 0, 0, 0], ["O", "2i", 0.199, 0.1003, 0.3043], ["O", "2i", 0.2945, 0.7873, 0.1236], ["O", "2i", 0.407, 0.0552, 0.6082], ["O", "2i", 0.4392, 0.6576, 0.5263], ["O", "2i", 0.4102, 0.4224, 0.746]], "relaxed_in": "r²SCAN", "starting_structure": "a guess, made by putting other elements into another crystal's structure, and relaxing or resizing it with learned potentials"}, "values": {"mean_charges_e": {"Rb": 0.84, "Be": 1.74, "O": -1.72}, "mean_basin_volumes_Å3": {"Rb": 25.6, "Be": 1.6, "O": 18.1}}, "ground_state": {"method": "r²SCAN", "program": "our DFT code", "energy_above_hull_meV_per_atom": 23, "magnetic_order": "none"}, "run_times": {"this_property": ["Our DFT code, r²SCAN single point with Bader charges (25 atoms, 120 k-points): 17 s on 16 vCPUs (Intel Xeon)."]}}